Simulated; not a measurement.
{"what_changes": "the metal's precursor", "about": "These values are gathered from the members' own records, and the series may have further members that aren't given here. A pair of members is compared in the methods that have both. The methods disagree on it if two put it in opposite orders, each by more than any stated margin, and it's otherwise too close to tell if one is within that margin. Signs are counted likewise. A percentage is null where the mean size is within the margin. Agreement between methods doesn't show that they're right.", "quantities": [{"quantity": "the lowest temperature at which the film grows, limited or not, in K", "methods_and_checks": ["Our own mean-field simulations of thermal ALD on one face of the film, every 25 °C from 50 to 650 °C, with rate constants from plane-wave DFT: rev-vdW-DF2's structures and vibrations, and each functional's single points. The model has only the film's own surface and buries free carbon only where a quantity says so, so it can miss the decomposition that ends a real window. It assumes that by-products never return, so that an uphill cycle can run, that a dose of Si or B limits itself, and that just one layer of a compound film can react in a cycle, and mixes freely. It also assumes that H and a co-reactant's own species don't crowd the precursor's, though in DFT's layers they do. Many windows rest on that, so a note gives rev-vdW-DF2's value with shared crowding where it differs. Each cycle has its own list of steps, whose choice can change a carbon-bearing precursor's growth hundreds of times, and decide whether there is any. A full layer can jam, since a step's products need their whole size in it, which can give a false lack of growth. Growth can be very sensitive to those sizes: making one residue 7% smaller cut one cycle's a hundredfold, and giving fragments that differ only in H their own sizes, in place of one, moved some onsets by over 200 K, in several functionals alike. Growth counts as the film's where it's near its composition, the precursor doesn't go on depositing with its residues, and no one foreign solid stays favoured, with over one atom a nm² of its foreign elements on the face, through all the doses (in unlimited growth, the precursor's) of the last cycle, or of most of the last ones where they swing. One usually is after some dose, so a real film may be impure. Growth doesn't count as self-limited where a longer dose of the precursor, or of a co-reactant with Al or Zn, was found to raise the deposit steeply, to several layers. All four functionals put every checked deposition from a halide, a carbonyl or RuO4 too far uphill, by about half of its enthalpy's mean size, so a lack of growth, or etching, may be false even where they agree. This model missed our pass mark against published processes (70% of each outcome right, and temperatures within 50 K, better than guessing their median and 75% in order). So did an earlier version, whose cases guided its changes. It ran at its own doses, on flat faces, and is fitted to no case, but wasn't built blind to any. Growth counted, self-limited or not, at any temperature that the paper tried, unless one foreign solid stayed favoured. The figures are rev-vdW-DF2's. Its new cases are too few for a pass. Of 6 processes that grew the metal, it grew it in 3, but all of those are just old cases with one more dose. In 6 that grew an oxide or a nitride, it grew no metal, but nothing else either. For 7 precursors, its temperatures of decomposition were a mean 219 K from the published ones (42% of the absolute temperature; +162 K with its sign), or 120 K (23%; +40 K) if their carbon can become graphite, against 85 K for guessing their median. Many of the published ones are only upper bounds, and one is disputed. On the old cases, which are no test of the changes, it grew the metal in 19 of the 24 that did (RPBE in 4, and rev-vdW-DF2 in 2 if every adsorbate crowds every other), and wrongly in 3 of the 11 that didn't. It was off by 78 K (16%; +58 K) in 18 lowest reported temperatures of growth, against 47 K for guessing, and by 267 K (50%; +255 K) in 8 of decomposition, or 126 K (24%; +37 K) with graphite, against 86 K. Temperatures outside 50 to 650 °C count as those ends, and without graphite 9 of the 15 precursors didn't decompose below 650 °C. Most of the processes that grew the metal burn the ligands of Ru, Rh or Ir, and none confirms the model's growth from a chloride, or of a silicide or an aluminide. The model also missed our pass mark on published processes for Co, Cu, Ni, Pt, W and four nitrides, with no silicide or aluminide among them. They were listed beforehand, but the model was then changed after runs on closely related cycles, and a few weren't calculated. In rev-vdW-DF2 it grew the metal in 13 of 15 that did (7 if every adsorbate crowds every other, and 4 in RPBE), though two of those were only a Cu precursor's own decomposition. The count stayed at 13 until more of nitrogen's steps were added, which made it 14, but that came after these results had been seen, so the gain is no test. It grew the metal in just 2 of 12 more that had been set aside as poorer tests. It grew a conducting nitride in 2 of 10 that did, and only from 450 °C. Of 28 that gave an oxide, another nitride or nothing, it wrongly grew the conductor in 11 (4 with that crowding), and nothing in 14. With O₂ or O₃ as the only co-reactant, all 12 processes of Co, Cu, Ni and W really gave oxides, but it gave the metal in 7. It was off by a mean 122 K (23% of the absolute temperature; +89 K with its sign) in 11 lowest reported temperatures of growth, most of all on the nitrides, against 79 K for guessing their median. In 11 temperatures of decomposition, many only bounds and none on Cu or Ni, it was off by 264 K (51%; +264 K), or 135 K (26%; +84 K) with graphite, against 66 K. Those figures count as 650 °C the 2 that didn't grow below that, and the 7 that didn't decompose (1 with graphite)."], "members": [{"member": "Ir(C2H4)2(acac)", "note": "With shared crowding, 923 K. At 300 °C rev-vdW-DF2 favours solid C after Ir(C2H4)2(acac), by 1.07 eV an atom. The model keeps such atoms on top, for another dose to remove, so a real film may be less pure, or that solid. As the precursor lands, a ligand already lets go of much of its hold on the metal, so its binding includes that, and its first barriers aren't those of the whole molecule. Whether a search finds such a form is partly chance, and can make similar precursors' binding differ by over 2 eV. The precursor's carbon has no sink in the model's main runs, so any that stays shuts the face, and limits the growth by assumption. A lack of deposition by the precursor alone, or a window's upper end, is therefore no sign that it's stable. In the other limit, if its carbon can also become graphite with no barrier, which may be too easy, the precursor alone first goes on depositing at 175 °C in rev-vdW-DF2.", "rev-vdW-DF2": 448.0, "r²SCAN+rVV10": 448.0, "optB88-vdW": 473.0, "RPBE": 448.0}, {"member": "Ir(C2H4)2Cp", "note": "None up to 923 K in RPBE. With shared crowding, none. At 325 °C rev-vdW-DF2 favours solid C after Ir(C2H4)2Cp, by 1.19 eV an atom. The model keeps such atoms on top, for another dose to remove, so a real film may be less pure, or that solid. The precursor's carbon has no sink in the model's main runs, so any that stays shuts the face, and limits the growth by assumption. A lack of deposition by the precursor alone, or a window's upper end, is therefore no sign that it's stable. In the other limit, if its carbon can also become graphite with no barrier, which may be too easy, the precursor alone first goes on depositing at 250 °C in rev-vdW-DF2.", "rev-vdW-DF2": 498.0, "r²SCAN+rVV10": 548.0, "optB88-vdW": 498.0}, {"member": "Ir(CH2CHCH2)(CO)3", "note": "Perhaps lower in r²SCAN+rVV10. With shared crowding, none. The cycles already deposit from 448 K in rev-vdW-DF2 (solid C), 448 K in optB88-vdW (solid C) and 473 K in RPBE (solid C), and only the favouring of that solid keeps this from counting. How much of it would form wasn't calculated. At 250 °C rev-vdW-DF2 favours solid C after Ir(CH2CHCH2)(CO)3, by 1.40 eV an atom. The model keeps such atoms on top, for another dose to remove, so a real film may be less pure, or that solid. As the precursor lands, a ligand already lets go of much of its hold on the metal, so its binding includes that, and its first barriers aren't those of the whole molecule. Whether a search finds such a form is partly chance, and can make similar precursors' binding differ by over 2 eV. The precursor's carbon has no sink in the model's main runs, so any that stays shuts the face, and limits the growth by assumption. A lack of deposition by the precursor alone, or a window's upper end, is therefore no sign that it's stable. In the other limit, if its carbon can also become graphite with no barrier, which may be too easy, the precursor alone first goes on depositing at 175 °C in rev-vdW-DF2. Growth counts as self-limited at 225 °C in optB88-vdW, though it's unlimited at a lower temperature. Only thresholds tell the two apart, so it may still rise in step with the dose. ", "rev-vdW-DF2": 498.0, "r²SCAN+rVV10": 323.0, "optB88-vdW": 498.0, "RPBE": 498.0}, {"member": "Ir(CH2CHCH2)3", "note": "With shared crowding, none. At 300 °C rev-vdW-DF2 favours solid C after Ir(CH2CHCH2)3, by 0.77 eV an atom. The model keeps such atoms on top, for another dose to remove, so a real film may be less pure, or that solid. The precursor's carbon has no sink in the model's main runs, so any that stays shuts the face, and limits the growth by assumption. A lack of deposition by the precursor alone, or a window's upper end, is therefore no sign that it's stable. In the other limit, if its carbon can also become graphite with no barrier, which may be too easy, the precursor alone first goes on depositing at 150 °C in rev-vdW-DF2.", "rev-vdW-DF2": 473.0, "r²SCAN+rVV10": 473.0, "optB88-vdW": 473.0, "RPBE": 698.0}, {"member": "Ir(CH2CHCHCH2)Cp", "note": "None up to 923 K in RPBE. With shared crowding, none. At 325 °C rev-vdW-DF2 favours solid C after Ir(CH2CHCHCH2)Cp, by 0.95 eV an atom. The model keeps such atoms on top, for another dose to remove, so a real film may be less pure, or that solid. The precursor's carbon has no sink in the model's main runs, so any that stays shuts the face, and limits the growth by assumption. A lack of deposition by the precursor alone, or a window's upper end, is therefore no sign that it's stable. In the other limit, if its carbon can also become graphite with no barrier, which may be too easy, the precursor alone first goes on depositing at 225 °C in rev-vdW-DF2.", "rev-vdW-DF2": 498.0, "r²SCAN+rVV10": 548.0, "optB88-vdW": 498.0}, {"member": "Ir(EtCp)(chd)", "note": "None up to 923 K in RPBE. With shared crowding, none. At 325 °C rev-vdW-DF2 favours solid C after Ir(EtCp)(chd), by 0.63 eV an atom. The model keeps such atoms on top, for another dose to remove, so a real film may be less pure, or that solid. The precursor's carbon has no sink in the model's main runs, so any that stays shuts the face, and limits the growth by assumption. A lack of deposition by the precursor alone, or a window's upper end, is therefore no sign that it's stable. In the other limit, if its carbon can also become graphite with no barrier, which may be too easy, the precursor alone first goes on depositing at 300 °C in rev-vdW-DF2. At 300 °C in r²SCAN+rVV10 the cycles don't settle, but swing, and their mean is given. Such swings need the model's uniform layer, and may not be real.", "rev-vdW-DF2": 523.0, "optB88-vdW": 523.0}, {"member": "Ir(EtCp)(cod)", "note": "None up to 923 K in RPBE. With shared crowding, 923 K. At 350 °C rev-vdW-DF2 favours solid C after Ir(EtCp)(cod), by 0.74 eV an atom. The model keeps such atoms on top, for another dose to remove, so a real film may be less pure, or that solid. The precursor's carbon has no sink in the model's main runs, so any that stays shuts the face, and limits the growth by assumption. A lack of deposition by the precursor alone, or a window's upper end, is therefore no sign that it's stable. In the other limit, if its carbon can also become graphite with no barrier, which may be too easy, the precursor alone first goes on depositing at 325 °C in rev-vdW-DF2. At 275 °C in rev-vdW-DF2; 300 °C in r²SCAN+rVV10; 275 °C in optB88-vdW the cycles don't settle, but swing, and their mean is given. Such swings need the model's uniform layer, and may not be real.", "rev-vdW-DF2": 548.0, "r²SCAN+rVV10": 573.0, "optB88-vdW": 548.0}, {"member": "Ir(MeCp)(chd)", "note": "At 325 °C rev-vdW-DF2 favours solid C after Ir(MeCp)(chd), by 0.74 eV an atom. The model keeps such atoms on top, for another dose to remove, so a real film may be less pure, or that solid. As the precursor lands, a ligand already lets go of much of its hold on the metal, so its binding includes that, and its first barriers aren't those of the whole molecule. Whether a search finds such a form is partly chance, and can make similar precursors' binding differ by over 2 eV. The precursor's carbon has no sink in the model's main runs, so any that stays shuts the face, and limits the growth by assumption. A lack of deposition by the precursor alone, or a window's upper end, is therefore no sign that it's stable. In the other limit, if its carbon can also become graphite with no barrier, which may be too easy, the precursor alone first goes on depositing at 325 °C in rev-vdW-DF2.", "rev-vdW-DF2": 523.0, "r²SCAN+rVV10": 548.0, "optB88-vdW": 523.0, "RPBE": 498.0}, {"member": "Ir(MeCp)(cod)", "note": "None up to 923 K in RPBE. With shared crowding, none. At 350 °C rev-vdW-DF2 favours solid C after Ir(MeCp)(cod), by 0.87 eV an atom. The model keeps such atoms on top, for another dose to remove, so a real film may be less pure, or that solid. The precursor's carbon has no sink in the model's main runs, so any that stays shuts the face, and limits the growth by assumption. A lack of deposition by the precursor alone, or a window's upper end, is therefore no sign that it's stable. In the other limit, if its carbon can also become graphite with no barrier, which may be too easy, the precursor alone first goes on depositing at 325 °C in rev-vdW-DF2. At 275 °C in rev-vdW-DF2 the cycles don't settle, but swing, and their mean is given. Such swings need the model's uniform layer, and may not be real.", "rev-vdW-DF2": 548.0, "r²SCAN+rVV10": 573.0, "optB88-vdW": 548.0}, {"member": "Ir(acac)(CO)2", "note": "With shared crowding, 898 K. How much of it would form wasn't calculated. At 275 °C rev-vdW-DF2 favours solid C after Ir(acac)(CO)2, by 1.15 eV an atom. The model keeps such atoms on top, for another dose to remove, so a real film may be less pure, or that solid. The precursor's carbon has no sink in the model's main runs, so any that stays shuts the face, and limits the growth by assumption. A lack of deposition by the precursor alone, or a window's upper end, is therefore no sign that it's stable. In the other limit, if its carbon can also become graphite with no barrier, which may be too easy, the precursor alone first goes on depositing at 175 °C in rev-vdW-DF2.", "rev-vdW-DF2": 423.0, "r²SCAN+rVV10": 373.0, "optB88-vdW": 448.0, "RPBE": 473.0}, {"member": "Ir(acac)3", "note": "None up to 923 K in RPBE. With shared crowding, 498 K. At 275 °C rev-vdW-DF2 favours solid C after Ir(acac)3, by 0.30 eV an atom. The model keeps such atoms on top, for another dose to remove, so a real film may be less pure, or that solid. The precursor's carbon has no sink in the model's main runs, so any that stays shuts the face, and limits the growth by assumption. A lack of deposition by the precursor alone, or a window's upper end, is therefore no sign that it's stable. In the other limit, if its carbon can also become graphite with no barrier, which may be too easy, the precursor alone first goes on depositing at 250 °C in rev-vdW-DF2. Near or below the simulated amounts of C*, DFT's layers rebuild the face or react, so their saturation is unsure, and a real face may go on reacting.", "rev-vdW-DF2": 423.0, "r²SCAN+rVV10": 423.0, "optB88-vdW": 423.0}, {"member": "Ir(cod)Cp", "note": "With shared crowding, none. At 325 °C rev-vdW-DF2 favours solid C after Ir(cod)Cp, by 1.34 eV an atom. The model keeps such atoms on top, for another dose to remove, so a real film may be less pure, or that solid. The precursor's carbon has no sink in the model's main runs, so any that stays shuts the face, and limits the growth by assumption. A lack of deposition by the precursor alone, or a window's upper end, is therefore no sign that it's stable. In the other limit, if its carbon can also become graphite with no barrier, which may be too easy, the precursor alone first goes on depositing at 300 °C in rev-vdW-DF2. At 250 °C in rev-vdW-DF2; 275 °C in r²SCAN+rVV10 the cycles don't settle, but swing, and their mean is given. Such swings need the model's uniform layer, and may not be real.", "rev-vdW-DF2": 523.0, "r²SCAN+rVV10": 548.0, "optB88-vdW": 523.0, "RPBE": 898.0}, {"member": "Ir(hfac)(CO)2", "note": "With shared crowding, 623 K. At 300 °C rev-vdW-DF2 favours solid C after Ir(hfac)(CO)2, by 0.29 eV an atom. The model keeps such atoms on top, for another dose to remove, so a real film may be less pure, or that solid. The precursor's carbon has no sink in the model's main runs, so any that stays shuts the face, and limits the growth by assumption. A lack of deposition by the precursor alone, or a window's upper end, is therefore no sign that it's stable. In the other limit, if its carbon can also become graphite with no barrier, which may be too easy, the precursor alone still stops up to 650 °C in rev-vdW-DF2. Other residues, or fragments that don't reach bare C, can still shut the face, so that is no sign of stability either.", "rev-vdW-DF2": 448.0, "r²SCAN+rVV10": 473.0, "optB88-vdW": 423.0, "RPBE": 473.0}, {"member": "IrCp(CO)2", "note": "With shared crowding, none. How much of it would form wasn't calculated. At 325 °C rev-vdW-DF2 favours solid C after IrCp(CO)2, by 1.31 eV an atom. The model keeps such atoms on top, for another dose to remove, so a real film may be less pure, or that solid. As the precursor lands, a ligand already lets go of much of its hold on the metal, so its binding includes that, and its first barriers aren't those of the whole molecule. Whether a search finds such a form is partly chance, and can make similar precursors' binding differ by over 2 eV. The precursor's carbon has no sink in the model's main runs, so any that stays shuts the face, and limits the growth by assumption. A lack of deposition by the precursor alone, or a window's upper end, is therefore no sign that it's stable. In the other limit, if its carbon can also become graphite with no barrier, which may be too easy, the precursor alone first goes on depositing at 250 °C in rev-vdW-DF2. At 275 °C in optB88-vdW, where no growth is given, Ir starts to deposit within 200 more cycles, though perhaps not as the pure film. A functional was run so long at one temperature at most, so growth may start late at others too. At 225 to 250 °C in rev-vdW-DF2; 300 to 325 °C in optB88-vdW the cycles don't settle, but swing, and their mean is given. Such swings need the model's uniform layer, and may not be real.", "rev-vdW-DF2": 523.0, "r²SCAN+rVV10": 548.0, "optB88-vdW": 623.0, "RPBE": 623.0}, {"member": "IrF6", "note": "None up to 923 K in rev-vdW-DF2, r²SCAN+rVV10, optB88-vdW and RPBE."}]}, {"quantity": "the lowest temperature at which the precursor by itself goes on depositing its metal, or a carbide, nitride, oxide or phosphide of it, in K", "methods_and_checks": ["Our own mean-field simulations of thermal ALD on one face of the film, every 25 °C from 50 to 650 °C, with rate constants from plane-wave DFT: rev-vdW-DF2's structures and vibrations, and each functional's single points. The model has only the film's own surface and buries free carbon only where a quantity says so, so it can miss the decomposition that ends a real window. It assumes that by-products never return, so that an uphill cycle can run, that a dose of Si or B limits itself, and that just one layer of a compound film can react in a cycle, and mixes freely. It also assumes that H and a co-reactant's own species don't crowd the precursor's, though in DFT's layers they do. Many windows rest on that, so a note gives rev-vdW-DF2's value with shared crowding where it differs. Each cycle has its own list of steps, whose choice can change a carbon-bearing precursor's growth hundreds of times, and decide whether there is any. A full layer can jam, since a step's products need their whole size in it, which can give a false lack of growth. Growth can be very sensitive to those sizes: making one residue 7% smaller cut one cycle's a hundredfold, and giving fragments that differ only in H their own sizes, in place of one, moved some onsets by over 200 K, in several functionals alike. Growth counts as the film's where it's near its composition, the precursor doesn't go on depositing with its residues, and no one foreign solid stays favoured, with over one atom a nm² of its foreign elements on the face, through all the doses (in unlimited growth, the precursor's) of the last cycle, or of most of the last ones where they swing. One usually is after some dose, so a real film may be impure. Growth doesn't count as self-limited where a longer dose of the precursor, or of a co-reactant with Al or Zn, was found to raise the deposit steeply, to several layers. All four functionals put every checked deposition from a halide, a carbonyl or RuO4 too far uphill, by about half of its enthalpy's mean size, so a lack of growth, or etching, may be false even where they agree. This model missed our pass mark against published processes (70% of each outcome right, and temperatures within 50 K, better than guessing their median and 75% in order). So did an earlier version, whose cases guided its changes. It ran at its own doses, on flat faces, and is fitted to no case, but wasn't built blind to any. Growth counted, self-limited or not, at any temperature that the paper tried, unless one foreign solid stayed favoured. The figures are rev-vdW-DF2's. Its new cases are too few for a pass. Of 6 processes that grew the metal, it grew it in 3, but all of those are just old cases with one more dose. In 6 that grew an oxide or a nitride, it grew no metal, but nothing else either. For 7 precursors, its temperatures of decomposition were a mean 219 K from the published ones (42% of the absolute temperature; +162 K with its sign), or 120 K (23%; +40 K) if their carbon can become graphite, against 85 K for guessing their median. Many of the published ones are only upper bounds, and one is disputed. On the old cases, which are no test of the changes, it grew the metal in 19 of the 24 that did (RPBE in 4, and rev-vdW-DF2 in 2 if every adsorbate crowds every other), and wrongly in 3 of the 11 that didn't. It was off by 78 K (16%; +58 K) in 18 lowest reported temperatures of growth, against 47 K for guessing, and by 267 K (50%; +255 K) in 8 of decomposition, or 126 K (24%; +37 K) with graphite, against 86 K. Temperatures outside 50 to 650 °C count as those ends, and without graphite 9 of the 15 precursors didn't decompose below 650 °C. Most of the processes that grew the metal burn the ligands of Ru, Rh or Ir, and none confirms the model's growth from a chloride, or of a silicide or an aluminide. The model also missed our pass mark on published processes for Co, Cu, Ni, Pt, W and four nitrides, with no silicide or aluminide among them. They were listed beforehand, but the model was then changed after runs on closely related cycles, and a few weren't calculated. In rev-vdW-DF2 it grew the metal in 13 of 15 that did (7 if every adsorbate crowds every other, and 4 in RPBE), though two of those were only a Cu precursor's own decomposition. The count stayed at 13 until more of nitrogen's steps were added, which made it 14, but that came after these results had been seen, so the gain is no test. It grew the metal in just 2 of 12 more that had been set aside as poorer tests. It grew a conducting nitride in 2 of 10 that did, and only from 450 °C. Of 28 that gave an oxide, another nitride or nothing, it wrongly grew the conductor in 11 (4 with that crowding), and nothing in 14. With O₂ or O₃ as the only co-reactant, all 12 processes of Co, Cu, Ni and W really gave oxides, but it gave the metal in 7. It was off by a mean 122 K (23% of the absolute temperature; +89 K with its sign) in 11 lowest reported temperatures of growth, most of all on the nitrides, against 79 K for guessing their median. In 11 temperatures of decomposition, many only bounds and none on Cu or Ni, it was off by 264 K (51%; +264 K), or 135 K (26%; +84 K) with graphite, against 66 K. Those figures count as 650 °C the 2 that didn't grow below that, and the 7 that didn't decompose (1 with graphite)."], "members": [{"member": "Ir(C2H4)2(acac)", "note": "No temperature can be given in rev-vdW-DF2, r²SCAN+rVV10, optB88-vdW and RPBE. As the precursor lands, a ligand already lets go of much of its hold on the metal, so its binding includes that, and its first barriers aren't those of the whole molecule. Whether a search finds such a form is partly chance, and can make similar precursors' binding differ by over 2 eV. The precursor's carbon has no sink in the model's main runs, so any that stays shuts the face, and limits the growth by assumption. A lack of deposition by the precursor alone, or a window's upper end, is therefore no sign that it's stable. In the other limit, if its carbon can also become graphite with no barrier, which may be too easy, the precursor alone first goes on depositing at 175 °C in rev-vdW-DF2."}, {"member": "Ir(C2H4)2Cp", "note": "No temperature can be given in rev-vdW-DF2, r²SCAN+rVV10, optB88-vdW and RPBE. The precursor's carbon has no sink in the model's main runs, so any that stays shuts the face, and limits the growth by assumption. A lack of deposition by the precursor alone, or a window's upper end, is therefore no sign that it's stable. In the other limit, if its carbon can also become graphite with no barrier, which may be too easy, the precursor alone first goes on depositing at 250 °C in rev-vdW-DF2."}, {"member": "Ir(CH2CHCH2)(CO)3", "note": "No temperature can be given in RPBE. As the precursor lands, a ligand already lets go of much of its hold on the metal, so its binding includes that, and its first barriers aren't those of the whole molecule. Whether a search finds such a form is partly chance, and can make similar precursors' binding differ by over 2 eV. The precursor's carbon has no sink in the model's main runs, so any that stays shuts the face, and limits the growth by assumption. A lack of deposition by the precursor alone, or a window's upper end, is therefore no sign that it's stable. In the other limit, if its carbon can also become graphite with no barrier, which may be too easy, the precursor alone first goes on depositing at 175 °C in rev-vdW-DF2.", "rev-vdW-DF2": 523.0, "r²SCAN+rVV10": 548.0, "optB88-vdW": 473.0}, {"member": "Ir(CH2CHCH2)3", "note": "No temperature can be given in rev-vdW-DF2, r²SCAN+rVV10, optB88-vdW and RPBE. The precursor's carbon has no sink in the model's main runs, so any that stays shuts the face, and limits the growth by assumption. A lack of deposition by the precursor alone, or a window's upper end, is therefore no sign that it's stable. In the other limit, if its carbon can also become graphite with no barrier, which may be too easy, the precursor alone first goes on depositing at 150 °C in rev-vdW-DF2."}, {"member": "Ir(CH2CHCHCH2)Cp", "note": "No temperature can be given in rev-vdW-DF2, r²SCAN+rVV10 and RPBE. With shared crowding, 798 K. The precursor's carbon has no sink in the model's main runs, so any that stays shuts the face, and limits the growth by assumption. A lack of deposition by the precursor alone, or a window's upper end, is therefore no sign that it's stable. In the other limit, if its carbon can also become graphite with no barrier, which may be too easy, the precursor alone first goes on depositing at 225 °C in rev-vdW-DF2.", "optB88-vdW": 698.0}, {"member": "Ir(EtCp)(chd)", "note": "No temperature can be given in rev-vdW-DF2, r²SCAN+rVV10, optB88-vdW and RPBE. The precursor's carbon has no sink in the model's main runs, so any that stays shuts the face, and limits the growth by assumption. A lack of deposition by the precursor alone, or a window's upper end, is therefore no sign that it's stable. In the other limit, if its carbon can also become graphite with no barrier, which may be too easy, the precursor alone first goes on depositing at 300 °C in rev-vdW-DF2."}, {"member": "Ir(EtCp)(cod)", "note": "No temperature can be given in rev-vdW-DF2, r²SCAN+rVV10, optB88-vdW and RPBE. The precursor's carbon has no sink in the model's main runs, so any that stays shuts the face, and limits the growth by assumption. A lack of deposition by the precursor alone, or a window's upper end, is therefore no sign that it's stable. In the other limit, if its carbon can also become graphite with no barrier, which may be too easy, the precursor alone first goes on depositing at 325 °C in rev-vdW-DF2."}, {"member": "Ir(MeCp)(chd)", "note": "No temperature can be given in rev-vdW-DF2, r²SCAN+rVV10 and RPBE. With shared crowding, 898 K. As the precursor lands, a ligand already lets go of much of its hold on the metal, so its binding includes that, and its first barriers aren't those of the whole molecule. Whether a search finds such a form is partly chance, and can make similar precursors' binding differ by over 2 eV. The precursor's carbon has no sink in the model's main runs, so any that stays shuts the face, and limits the growth by assumption. A lack of deposition by the precursor alone, or a window's upper end, is therefore no sign that it's stable. In the other limit, if its carbon can also become graphite with no barrier, which may be too easy, the precursor alone first goes on depositing at 325 °C in rev-vdW-DF2.", "optB88-vdW": 798.0}, {"member": "Ir(MeCp)(cod)", "note": "No temperature can be given in rev-vdW-DF2, r²SCAN+rVV10, optB88-vdW and RPBE. The precursor's carbon has no sink in the model's main runs, so any that stays shuts the face, and limits the growth by assumption. A lack of deposition by the precursor alone, or a window's upper end, is therefore no sign that it's stable. In the other limit, if its carbon can also become graphite with no barrier, which may be too easy, the precursor alone first goes on depositing at 325 °C in rev-vdW-DF2."}, {"member": "Ir(acac)(CO)2", "note": "No temperature can be given in rev-vdW-DF2, r²SCAN+rVV10, optB88-vdW and RPBE. The precursor's carbon has no sink in the model's main runs, so any that stays shuts the face, and limits the growth by assumption. A lack of deposition by the precursor alone, or a window's upper end, is therefore no sign that it's stable. In the other limit, if its carbon can also become graphite with no barrier, which may be too easy, the precursor alone first goes on depositing at 175 °C in rev-vdW-DF2."}, {"member": "Ir(acac)3", "note": "No temperature can be given in rev-vdW-DF2, r²SCAN+rVV10, optB88-vdW and RPBE. The precursor's carbon has no sink in the model's main runs, so any that stays shuts the face, and limits the growth by assumption. A lack of deposition by the precursor alone, or a window's upper end, is therefore no sign that it's stable. In the other limit, if its carbon can also become graphite with no barrier, which may be too easy, the precursor alone first goes on depositing at 250 °C in rev-vdW-DF2. Near or below the simulated amounts of C*, DFT's layers rebuild the face or react, so their saturation is unsure, and a real face may go on reacting."}, {"member": "Ir(cod)Cp", "note": "No temperature can be given in rev-vdW-DF2, r²SCAN+rVV10, optB88-vdW and RPBE. The precursor's carbon has no sink in the model's main runs, so any that stays shuts the face, and limits the growth by assumption. A lack of deposition by the precursor alone, or a window's upper end, is therefore no sign that it's stable. In the other limit, if its carbon can also become graphite with no barrier, which may be too easy, the precursor alone first goes on depositing at 300 °C in rev-vdW-DF2."}, {"member": "Ir(hfac)(CO)2", "note": "No temperature can be given in rev-vdW-DF2, r²SCAN+rVV10, optB88-vdW and RPBE. The precursor's carbon has no sink in the model's main runs, so any that stays shuts the face, and limits the growth by assumption. A lack of deposition by the precursor alone, or a window's upper end, is therefore no sign that it's stable. In the other limit, if its carbon can also become graphite with no barrier, which may be too easy, the precursor alone still stops up to 650 °C in rev-vdW-DF2. Other residues, or fragments that don't reach bare C, can still shut the face, so that is no sign of stability either."}, {"member": "IrCp(CO)2", "note": "No temperature can be given in rev-vdW-DF2 and RPBE. With shared crowding, 798 K. As the precursor lands, a ligand already lets go of much of its hold on the metal, so its binding includes that, and its first barriers aren't those of the whole molecule. Whether a search finds such a form is partly chance, and can make similar precursors' binding differ by over 2 eV. The precursor's carbon has no sink in the model's main runs, so any that stays shuts the face, and limits the growth by assumption. A lack of deposition by the precursor alone, or a window's upper end, is therefore no sign that it's stable. In the other limit, if its carbon can also become graphite with no barrier, which may be too easy, the precursor alone first goes on depositing at 250 °C in rev-vdW-DF2.", "r²SCAN+rVV10": 848.0, "optB88-vdW": 773.0}, {"member": "IrF6", "note": "None up to 923 K in rev-vdW-DF2, r²SCAN+rVV10, optB88-vdW and RPBE."}], "agreement": {"all methods": {"on_each_member's_sign": {"agree": 2, "disagree": 0}, "on_each_pair's_order": {"agree": 1, "disagree": 0}}, "r²SCAN+rVV10 against optB88-vdW": {"on_each_member's_sign": {"agree": 2, "disagree": 0}, "on_each_pair's_order": {"agree": 1, "disagree": 0}, "mean_absolute_difference_as_percent_of_the_mean_size": 12.0, "mean_absolute_difference_in_changes_between_members_as_percent_of_their_mean_size": 0.0}}}, {"quantity": "the lowest temperature at which one dose of the precursor by itself leaves a C atom a nm² in broken ligands, in K", "methods_and_checks": ["Our own mean-field simulations of thermal ALD on one face of the film, every 25 °C from 50 to 650 °C, with rate constants from plane-wave DFT: rev-vdW-DF2's structures and vibrations, and each functional's single points. The model has only the film's own surface and buries free carbon only where a quantity says so, so it can miss the decomposition that ends a real window. It assumes that by-products never return, so that an uphill cycle can run, that a dose of Si or B limits itself, and that just one layer of a compound film can react in a cycle, and mixes freely. It also assumes that H and a co-reactant's own species don't crowd the precursor's, though in DFT's layers they do. Many windows rest on that, so a note gives rev-vdW-DF2's value with shared crowding where it differs. Each cycle has its own list of steps, whose choice can change a carbon-bearing precursor's growth hundreds of times, and decide whether there is any. A full layer can jam, since a step's products need their whole size in it, which can give a false lack of growth. Growth can be very sensitive to those sizes: making one residue 7% smaller cut one cycle's a hundredfold, and giving fragments that differ only in H their own sizes, in place of one, moved some onsets by over 200 K, in several functionals alike. Growth counts as the film's where it's near its composition, the precursor doesn't go on depositing with its residues, and no one foreign solid stays favoured, with over one atom a nm² of its foreign elements on the face, through all the doses (in unlimited growth, the precursor's) of the last cycle, or of most of the last ones where they swing. One usually is after some dose, so a real film may be impure. Growth doesn't count as self-limited where a longer dose of the precursor, or of a co-reactant with Al or Zn, was found to raise the deposit steeply, to several layers. All four functionals put every checked deposition from a halide, a carbonyl or RuO4 too far uphill, by about half of its enthalpy's mean size, so a lack of growth, or etching, may be false even where they agree. This model missed our pass mark against published processes (70% of each outcome right, and temperatures within 50 K, better than guessing their median and 75% in order). So did an earlier version, whose cases guided its changes. It ran at its own doses, on flat faces, and is fitted to no case, but wasn't built blind to any. Growth counted, self-limited or not, at any temperature that the paper tried, unless one foreign solid stayed favoured. The figures are rev-vdW-DF2's. Its new cases are too few for a pass. Of 6 processes that grew the metal, it grew it in 3, but all of those are just old cases with one more dose. In 6 that grew an oxide or a nitride, it grew no metal, but nothing else either. For 7 precursors, its temperatures of decomposition were a mean 219 K from the published ones (42% of the absolute temperature; +162 K with its sign), or 120 K (23%; +40 K) if their carbon can become graphite, against 85 K for guessing their median. Many of the published ones are only upper bounds, and one is disputed. On the old cases, which are no test of the changes, it grew the metal in 19 of the 24 that did (RPBE in 4, and rev-vdW-DF2 in 2 if every adsorbate crowds every other), and wrongly in 3 of the 11 that didn't. It was off by 78 K (16%; +58 K) in 18 lowest reported temperatures of growth, against 47 K for guessing, and by 267 K (50%; +255 K) in 8 of decomposition, or 126 K (24%; +37 K) with graphite, against 86 K. Temperatures outside 50 to 650 °C count as those ends, and without graphite 9 of the 15 precursors didn't decompose below 650 °C. Most of the processes that grew the metal burn the ligands of Ru, Rh or Ir, and none confirms the model's growth from a chloride, or of a silicide or an aluminide. The model also missed our pass mark on published processes for Co, Cu, Ni, Pt, W and four nitrides, with no silicide or aluminide among them. They were listed beforehand, but the model was then changed after runs on closely related cycles, and a few weren't calculated. In rev-vdW-DF2 it grew the metal in 13 of 15 that did (7 if every adsorbate crowds every other, and 4 in RPBE), though two of those were only a Cu precursor's own decomposition. The count stayed at 13 until more of nitrogen's steps were added, which made it 14, but that came after these results had been seen, so the gain is no test. It grew the metal in just 2 of 12 more that had been set aside as poorer tests. It grew a conducting nitride in 2 of 10 that did, and only from 450 °C. Of 28 that gave an oxide, another nitride or nothing, it wrongly grew the conductor in 11 (4 with that crowding), and nothing in 14. With O₂ or O₃ as the only co-reactant, all 12 processes of Co, Cu, Ni and W really gave oxides, but it gave the metal in 7. It was off by a mean 122 K (23% of the absolute temperature; +89 K with its sign) in 11 lowest reported temperatures of growth, most of all on the nitrides, against 79 K for guessing their median. In 11 temperatures of decomposition, many only bounds and none on Cu or Ni, it was off by 264 K (51%; +264 K), or 135 K (26%; +84 K) with graphite, against 66 K. Those figures count as 650 °C the 2 that didn't grow below that, and the 7 that didn't decompose (1 with graphite)."], "members": [{"member": "Ir(C2H4)2(acac)", "note": "Perhaps lower in rev-vdW-DF2, r²SCAN+rVV10, optB88-vdW and RPBE. As the precursor lands, a ligand already lets go of much of its hold on the metal, so its binding includes that, and its first barriers aren't those of the whole molecule. Whether a search finds such a form is partly chance, and can make similar precursors' binding differ by over 2 eV. The precursor's carbon has no sink in the model's main runs, so any that stays shuts the face, and limits the growth by assumption. A lack of deposition by the precursor alone, or a window's upper end, is therefore no sign that it's stable. In the other limit, if its carbon can also become graphite with no barrier, which may be too easy, the precursor alone first goes on depositing at 175 °C in rev-vdW-DF2.", "rev-vdW-DF2": 323.0, "r²SCAN+rVV10": 323.0, "optB88-vdW": 323.0, "RPBE": 323.0}, {"member": "Ir(C2H4)2Cp", "note": "None up to 923 K in RPBE. Perhaps lower in rev-vdW-DF2, r²SCAN+rVV10 and optB88-vdW. The precursor's carbon has no sink in the model's main runs, so any that stays shuts the face, and limits the growth by assumption. A lack of deposition by the precursor alone, or a window's upper end, is therefore no sign that it's stable. In the other limit, if its carbon can also become graphite with no barrier, which may be too easy, the precursor alone first goes on depositing at 250 °C in rev-vdW-DF2.", "rev-vdW-DF2": 323.0, "r²SCAN+rVV10": 323.0, "optB88-vdW": 323.0}, {"member": "Ir(CH2CHCH2)(CO)3", "note": "Perhaps lower in rev-vdW-DF2, r²SCAN+rVV10, optB88-vdW and RPBE. As the precursor lands, a ligand already lets go of much of its hold on the metal, so its binding includes that, and its first barriers aren't those of the whole molecule. Whether a search finds such a form is partly chance, and can make similar precursors' binding differ by over 2 eV. The precursor's carbon has no sink in the model's main runs, so any that stays shuts the face, and limits the growth by assumption. A lack of deposition by the precursor alone, or a window's upper end, is therefore no sign that it's stable. In the other limit, if its carbon can also become graphite with no barrier, which may be too easy, the precursor alone first goes on depositing at 175 °C in rev-vdW-DF2.", "rev-vdW-DF2": 323.0, "r²SCAN+rVV10": 323.0, "optB88-vdW": 323.0, "RPBE": 323.0}, {"member": "Ir(CH2CHCH2)3", "note": "Perhaps lower in rev-vdW-DF2, r²SCAN+rVV10 and optB88-vdW. The precursor's carbon has no sink in the model's main runs, so any that stays shuts the face, and limits the growth by assumption. A lack of deposition by the precursor alone, or a window's upper end, is therefore no sign that it's stable. In the other limit, if its carbon can also become graphite with no barrier, which may be too easy, the precursor alone first goes on depositing at 150 °C in rev-vdW-DF2.", "rev-vdW-DF2": 323.0, "r²SCAN+rVV10": 323.0, "optB88-vdW": 323.0, "RPBE": 698.0}, {"member": "Ir(CH2CHCHCH2)Cp", "note": "None up to 923 K in RPBE. Perhaps lower in rev-vdW-DF2, r²SCAN+rVV10 and optB88-vdW. The precursor's carbon has no sink in the model's main runs, so any that stays shuts the face, and limits the growth by assumption. A lack of deposition by the precursor alone, or a window's upper end, is therefore no sign that it's stable. In the other limit, if its carbon can also become graphite with no barrier, which may be too easy, the precursor alone first goes on depositing at 225 °C in rev-vdW-DF2.", "rev-vdW-DF2": 323.0, "r²SCAN+rVV10": 323.0, "optB88-vdW": 323.0}, {"member": "Ir(EtCp)(chd)", "note": "None up to 923 K in RPBE. Perhaps lower in rev-vdW-DF2, r²SCAN+rVV10 and optB88-vdW. The precursor's carbon has no sink in the model's main runs, so any that stays shuts the face, and limits the growth by assumption. A lack of deposition by the precursor alone, or a window's upper end, is therefore no sign that it's stable. In the other limit, if its carbon can also become graphite with no barrier, which may be too easy, the precursor alone first goes on depositing at 300 °C in rev-vdW-DF2.", "rev-vdW-DF2": 323.0, "r²SCAN+rVV10": 323.0, "optB88-vdW": 323.0}, {"member": "Ir(EtCp)(cod)", "note": "None up to 923 K in RPBE. Perhaps lower in rev-vdW-DF2, r²SCAN+rVV10 and optB88-vdW. The precursor's carbon has no sink in the model's main runs, so any that stays shuts the face, and limits the growth by assumption. A lack of deposition by the precursor alone, or a window's upper end, is therefore no sign that it's stable. In the other limit, if its carbon can also become graphite with no barrier, which may be too easy, the precursor alone first goes on depositing at 325 °C in rev-vdW-DF2.", "rev-vdW-DF2": 323.0, "r²SCAN+rVV10": 323.0, "optB88-vdW": 323.0}, {"member": "Ir(MeCp)(chd)", "note": "Perhaps lower in rev-vdW-DF2, r²SCAN+rVV10, optB88-vdW and RPBE. As the precursor lands, a ligand already lets go of much of its hold on the metal, so its binding includes that, and its first barriers aren't those of the whole molecule. Whether a search finds such a form is partly chance, and can make similar precursors' binding differ by over 2 eV. The precursor's carbon has no sink in the model's main runs, so any that stays shuts the face, and limits the growth by assumption. A lack of deposition by the precursor alone, or a window's upper end, is therefore no sign that it's stable. In the other limit, if its carbon can also become graphite with no barrier, which may be too easy, the precursor alone first goes on depositing at 325 °C in rev-vdW-DF2.", "rev-vdW-DF2": 323.0, "r²SCAN+rVV10": 323.0, "optB88-vdW": 323.0, "RPBE": 323.0}, {"member": "Ir(MeCp)(cod)", "note": "None up to 923 K in RPBE. Perhaps lower in rev-vdW-DF2, r²SCAN+rVV10 and optB88-vdW. The precursor's carbon has no sink in the model's main runs, so any that stays shuts the face, and limits the growth by assumption. A lack of deposition by the precursor alone, or a window's upper end, is therefore no sign that it's stable. In the other limit, if its carbon can also become graphite with no barrier, which may be too easy, the precursor alone first goes on depositing at 325 °C in rev-vdW-DF2.", "rev-vdW-DF2": 323.0, "r²SCAN+rVV10": 323.0, "optB88-vdW": 323.0}, {"member": "Ir(acac)(CO)2", "note": "Perhaps lower in rev-vdW-DF2, r²SCAN+rVV10, optB88-vdW and RPBE. The precursor's carbon has no sink in the model's main runs, so any that stays shuts the face, and limits the growth by assumption. A lack of deposition by the precursor alone, or a window's upper end, is therefore no sign that it's stable. In the other limit, if its carbon can also become graphite with no barrier, which may be too easy, the precursor alone first goes on depositing at 175 °C in rev-vdW-DF2.", "rev-vdW-DF2": 323.0, "r²SCAN+rVV10": 323.0, "optB88-vdW": 323.0, "RPBE": 323.0}, {"member": "Ir(acac)3", "note": "None up to 923 K in RPBE. Perhaps lower in rev-vdW-DF2, r²SCAN+rVV10 and optB88-vdW. The precursor's carbon has no sink in the model's main runs, so any that stays shuts the face, and limits the growth by assumption. A lack of deposition by the precursor alone, or a window's upper end, is therefore no sign that it's stable. In the other limit, if its carbon can also become graphite with no barrier, which may be too easy, the precursor alone first goes on depositing at 250 °C in rev-vdW-DF2. Near or below the simulated amounts of C*, DFT's layers rebuild the face or react, so their saturation is unsure, and a real face may go on reacting.", "rev-vdW-DF2": 323.0, "r²SCAN+rVV10": 323.0, "optB88-vdW": 323.0}, {"member": "Ir(cod)Cp", "note": "Perhaps lower in rev-vdW-DF2, r²SCAN+rVV10 and optB88-vdW. The precursor's carbon has no sink in the model's main runs, so any that stays shuts the face, and limits the growth by assumption. A lack of deposition by the precursor alone, or a window's upper end, is therefore no sign that it's stable. In the other limit, if its carbon can also become graphite with no barrier, which may be too easy, the precursor alone first goes on depositing at 300 °C in rev-vdW-DF2.", "rev-vdW-DF2": 323.0, "r²SCAN+rVV10": 323.0, "optB88-vdW": 323.0, "RPBE": 773.0}, {"member": "Ir(hfac)(CO)2", "note": "Perhaps lower in rev-vdW-DF2, r²SCAN+rVV10, optB88-vdW and RPBE. The precursor's carbon has no sink in the model's main runs, so any that stays shuts the face, and limits the growth by assumption. A lack of deposition by the precursor alone, or a window's upper end, is therefore no sign that it's stable. In the other limit, if its carbon can also become graphite with no barrier, which may be too easy, the precursor alone still stops up to 650 °C in rev-vdW-DF2. Other residues, or fragments that don't reach bare C, can still shut the face, so that is no sign of stability either.", "rev-vdW-DF2": 323.0, "r²SCAN+rVV10": 323.0, "optB88-vdW": 323.0, "RPBE": 323.0}, {"member": "IrCp(CO)2", "note": "Perhaps lower in rev-vdW-DF2, r²SCAN+rVV10 and optB88-vdW. As the precursor lands, a ligand already lets go of much of its hold on the metal, so its binding includes that, and its first barriers aren't those of the whole molecule. Whether a search finds such a form is partly chance, and can make similar precursors' binding differ by over 2 eV. The precursor's carbon has no sink in the model's main runs, so any that stays shuts the face, and limits the growth by assumption. A lack of deposition by the precursor alone, or a window's upper end, is therefore no sign that it's stable. In the other limit, if its carbon can also become graphite with no barrier, which may be too easy, the precursor alone first goes on depositing at 250 °C in rev-vdW-DF2.", "rev-vdW-DF2": 323.0, "r²SCAN+rVV10": 323.0, "optB88-vdW": 323.0, "RPBE": 623.0}], "agreement": {"all methods but RPBE": {"on_each_member's_sign": {"agree": 14, "disagree": 0}, "on_each_pair's_order": {"agree": 0, "disagree": 0, "too_close_to_tell": 91}}, "all methods": {"on_each_member's_sign": {"agree": 14, "disagree": 0}, "on_each_pair's_order": {"agree": 0, "disagree": 0, "too_close_to_tell": 91}}, "r²SCAN+rVV10 against rev-vdW-DF2": {"on_each_member's_sign": {"agree": 14, "disagree": 0}, "on_each_pair's_order": {"agree": 0, "disagree": 0, "too_close_to_tell": 91}, "mean_difference": 0.0, "mean_absolute_difference_as_percent_of_the_mean_size": 0.0, "mean_absolute_difference_in_changes_between_members_as_percent_of_their_mean_size": null}, "optB88-vdW against rev-vdW-DF2": {"on_each_member's_sign": {"agree": 14, "disagree": 0}, "on_each_pair's_order": {"agree": 0, "disagree": 0, "too_close_to_tell": 91}, "mean_difference": 0.0, "mean_absolute_difference_as_percent_of_the_mean_size": 0.0, "mean_absolute_difference_in_changes_between_members_as_percent_of_their_mean_size": null}, "RPBE against rev-vdW-DF2": {"on_each_member's_sign": {"agree": 8, "disagree": 0}, "on_each_pair's_order": {"agree": 0, "disagree": 0, "too_close_to_tell": 28}, "mean_difference": 141.0, "mean_absolute_difference_as_percent_of_the_mean_size": 43.5, "mean_absolute_difference_in_changes_between_members_as_percent_of_their_mean_size": null}}}, {"quantity": "the lowest temperature at which the precursor by itself goes on depositing if its carbon can also become graphite with no barrier, in K", "methods_and_checks": ["Our own mean-field simulations of thermal ALD on one face of the film, every 25 °C from 50 to 650 °C, with rate constants from plane-wave DFT: rev-vdW-DF2's structures and vibrations, and each functional's single points. The model has only the film's own surface and buries free carbon only where a quantity says so, so it can miss the decomposition that ends a real window. It assumes that by-products never return, so that an uphill cycle can run, that a dose of Si or B limits itself, and that just one layer of a compound film can react in a cycle, and mixes freely. It also assumes that H and a co-reactant's own species don't crowd the precursor's, though in DFT's layers they do. Many windows rest on that, so a note gives rev-vdW-DF2's value with shared crowding where it differs. Each cycle has its own list of steps, whose choice can change a carbon-bearing precursor's growth hundreds of times, and decide whether there is any. A full layer can jam, since a step's products need their whole size in it, which can give a false lack of growth. Growth can be very sensitive to those sizes: making one residue 7% smaller cut one cycle's a hundredfold, and giving fragments that differ only in H their own sizes, in place of one, moved some onsets by over 200 K, in several functionals alike. Growth counts as the film's where it's near its composition, the precursor doesn't go on depositing with its residues, and no one foreign solid stays favoured, with over one atom a nm² of its foreign elements on the face, through all the doses (in unlimited growth, the precursor's) of the last cycle, or of most of the last ones where they swing. One usually is after some dose, so a real film may be impure. Growth doesn't count as self-limited where a longer dose of the precursor, or of a co-reactant with Al or Zn, was found to raise the deposit steeply, to several layers. All four functionals put every checked deposition from a halide, a carbonyl or RuO4 too far uphill, by about half of its enthalpy's mean size, so a lack of growth, or etching, may be false even where they agree. This model missed our pass mark against published processes (70% of each outcome right, and temperatures within 50 K, better than guessing their median and 75% in order). So did an earlier version, whose cases guided its changes. It ran at its own doses, on flat faces, and is fitted to no case, but wasn't built blind to any. Growth counted, self-limited or not, at any temperature that the paper tried, unless one foreign solid stayed favoured. The figures are rev-vdW-DF2's. Its new cases are too few for a pass. Of 6 processes that grew the metal, it grew it in 3, but all of those are just old cases with one more dose. In 6 that grew an oxide or a nitride, it grew no metal, but nothing else either. For 7 precursors, its temperatures of decomposition were a mean 219 K from the published ones (42% of the absolute temperature; +162 K with its sign), or 120 K (23%; +40 K) if their carbon can become graphite, against 85 K for guessing their median. Many of the published ones are only upper bounds, and one is disputed. On the old cases, which are no test of the changes, it grew the metal in 19 of the 24 that did (RPBE in 4, and rev-vdW-DF2 in 2 if every adsorbate crowds every other), and wrongly in 3 of the 11 that didn't. It was off by 78 K (16%; +58 K) in 18 lowest reported temperatures of growth, against 47 K for guessing, and by 267 K (50%; +255 K) in 8 of decomposition, or 126 K (24%; +37 K) with graphite, against 86 K. Temperatures outside 50 to 650 °C count as those ends, and without graphite 9 of the 15 precursors didn't decompose below 650 °C. Most of the processes that grew the metal burn the ligands of Ru, Rh or Ir, and none confirms the model's growth from a chloride, or of a silicide or an aluminide. The model also missed our pass mark on published processes for Co, Cu, Ni, Pt, W and four nitrides, with no silicide or aluminide among them. They were listed beforehand, but the model was then changed after runs on closely related cycles, and a few weren't calculated. In rev-vdW-DF2 it grew the metal in 13 of 15 that did (7 if every adsorbate crowds every other, and 4 in RPBE), though two of those were only a Cu precursor's own decomposition. The count stayed at 13 until more of nitrogen's steps were added, which made it 14, but that came after these results had been seen, so the gain is no test. It grew the metal in just 2 of 12 more that had been set aside as poorer tests. It grew a conducting nitride in 2 of 10 that did, and only from 450 °C. Of 28 that gave an oxide, another nitride or nothing, it wrongly grew the conductor in 11 (4 with that crowding), and nothing in 14. With O₂ or O₃ as the only co-reactant, all 12 processes of Co, Cu, Ni and W really gave oxides, but it gave the metal in 7. It was off by a mean 122 K (23% of the absolute temperature; +89 K with its sign) in 11 lowest reported temperatures of growth, most of all on the nitrides, against 79 K for guessing their median. In 11 temperatures of decomposition, many only bounds and none on Cu or Ni, it was off by 264 K (51%; +264 K), or 135 K (26%; +84 K) with graphite, against 66 K. Those figures count as 650 °C the 2 that didn't grow below that, and the 7 that didn't decompose (1 with graphite)."], "members": [{"member": "Ir(C2H4)2(acac)", "note": "No temperature can be given in RPBE. With shared crowding, 473 K. As the precursor lands, a ligand already lets go of much of its hold on the metal, so its binding includes that, and its first barriers aren't those of the whole molecule. Whether a search finds such a form is partly chance, and can make similar precursors' binding differ by over 2 eV. The precursor's carbon has no sink in the model's main runs, so any that stays shuts the face, and limits the growth by assumption. A lack of deposition by the precursor alone, or a window's upper end, is therefore no sign that it's stable. In the other limit, if its carbon can also become graphite with no barrier, which may be too easy, the precursor alone first goes on depositing at 175 °C in rev-vdW-DF2.", "rev-vdW-DF2": 448.0, "r²SCAN+rVV10": 448.0, "optB88-vdW": 448.0}, {"member": "Ir(C2H4)2Cp", "note": "No temperature can be given in RPBE. With shared crowding, 573 K. The precursor's carbon has no sink in the model's main runs, so any that stays shuts the face, and limits the growth by assumption. A lack of deposition by the precursor alone, or a window's upper end, is therefore no sign that it's stable. In the other limit, if its carbon can also become graphite with no barrier, which may be too easy, the precursor alone first goes on depositing at 250 °C in rev-vdW-DF2.", "rev-vdW-DF2": 523.0, "r²SCAN+rVV10": 573.0, "optB88-vdW": 523.0}, {"member": "Ir(CH2CHCH2)(CO)3", "note": "With shared crowding, 498 K. As the precursor lands, a ligand already lets go of much of its hold on the metal, so its binding includes that, and its first barriers aren't those of the whole molecule. Whether a search finds such a form is partly chance, and can make similar precursors' binding differ by over 2 eV. The precursor's carbon has no sink in the model's main runs, so any that stays shuts the face, and limits the growth by assumption. A lack of deposition by the precursor alone, or a window's upper end, is therefore no sign that it's stable. In the other limit, if its carbon can also become graphite with no barrier, which may be too easy, the precursor alone first goes on depositing at 175 °C in rev-vdW-DF2.", "rev-vdW-DF2": 448.0, "r²SCAN+rVV10": 448.0, "optB88-vdW": 448.0, "RPBE": 423.0}, {"member": "Ir(CH2CHCH2)3", "note": "No temperature can be given in RPBE. With shared crowding, 473 K. The precursor's carbon has no sink in the model's main runs, so any that stays shuts the face, and limits the growth by assumption. A lack of deposition by the precursor alone, or a window's upper end, is therefore no sign that it's stable. In the other limit, if its carbon can also become graphite with no barrier, which may be too easy, the precursor alone first goes on depositing at 150 °C in rev-vdW-DF2.", "rev-vdW-DF2": 423.0, "r²SCAN+rVV10": 448.0, "optB88-vdW": 423.0}, {"member": "Ir(CH2CHCHCH2)Cp", "note": "No temperature can be given in RPBE. With shared crowding, 523 K. The precursor's carbon has no sink in the model's main runs, so any that stays shuts the face, and limits the growth by assumption. A lack of deposition by the precursor alone, or a window's upper end, is therefore no sign that it's stable. In the other limit, if its carbon can also become graphite with no barrier, which may be too easy, the precursor alone first goes on depositing at 225 °C in rev-vdW-DF2.", "rev-vdW-DF2": 498.0, "optB88-vdW": 523.0}, {"member": "Ir(EtCp)(chd)", "note": "No temperature can be given in RPBE. The precursor's carbon has no sink in the model's main runs, so any that stays shuts the face, and limits the growth by assumption. A lack of deposition by the precursor alone, or a window's upper end, is therefore no sign that it's stable. In the other limit, if its carbon can also become graphite with no barrier, which may be too easy, the precursor alone first goes on depositing at 300 °C in rev-vdW-DF2.", "rev-vdW-DF2": 573.0, "r²SCAN+rVV10": 623.0, "optB88-vdW": 573.0}, {"member": "Ir(EtCp)(cod)", "note": "No temperature can be given in RPBE. With shared crowding, 573 K. The precursor's carbon has no sink in the model's main runs, so any that stays shuts the face, and limits the growth by assumption. A lack of deposition by the precursor alone, or a window's upper end, is therefore no sign that it's stable. In the other limit, if its carbon can also become graphite with no barrier, which may be too easy, the precursor alone first goes on depositing at 325 °C in rev-vdW-DF2.", "r²SCAN+rVV10": 623.0}, {"member": "Ir(MeCp)(chd)", "note": "With shared crowding, 573 K. As the precursor lands, a ligand already lets go of much of its hold on the metal, so its binding includes that, and its first barriers aren't those of the whole molecule. Whether a search finds such a form is partly chance, and can make similar precursors' binding differ by over 2 eV. The precursor's carbon has no sink in the model's main runs, so any that stays shuts the face, and limits the growth by assumption. A lack of deposition by the precursor alone, or a window's upper end, is therefore no sign that it's stable. In the other limit, if its carbon can also become graphite with no barrier, which may be too easy, the precursor alone first goes on depositing at 325 °C in rev-vdW-DF2.", "optB88-vdW": 573.0, "RPBE": 548.0}, {"member": "Ir(MeCp)(cod)", "note": "No temperature can be given in RPBE. The precursor's carbon has no sink in the model's main runs, so any that stays shuts the face, and limits the growth by assumption. A lack of deposition by the precursor alone, or a window's upper end, is therefore no sign that it's stable. In the other limit, if its carbon can also become graphite with no barrier, which may be too easy, the precursor alone first goes on depositing at 325 °C in rev-vdW-DF2.", "r²SCAN+rVV10": 623.0}, {"member": "Ir(acac)(CO)2", "note": "With shared crowding, 473 K. The precursor's carbon has no sink in the model's main runs, so any that stays shuts the face, and limits the growth by assumption. A lack of deposition by the precursor alone, or a window's upper end, is therefore no sign that it's stable. In the other limit, if its carbon can also become graphite with no barrier, which may be too easy, the precursor alone first goes on depositing at 175 °C in rev-vdW-DF2.", "rev-vdW-DF2": 448.0, "r²SCAN+rVV10": 448.0, "optB88-vdW": 473.0, "RPBE": 448.0}, {"member": "Ir(acac)3", "note": "No temperature can be given in RPBE. With shared crowding, 498 K. The precursor's carbon has no sink in the model's main runs, so any that stays shuts the face, and limits the growth by assumption. A lack of deposition by the precursor alone, or a window's upper end, is therefore no sign that it's stable. In the other limit, if its carbon can also become graphite with no barrier, which may be too easy, the precursor alone first goes on depositing at 250 °C in rev-vdW-DF2. Near or below the simulated amounts of C*, DFT's layers rebuild the face or react, so their saturation is unsure, and a real face may go on reacting.", "rev-vdW-DF2": 523.0, "r²SCAN+rVV10": 548.0, "optB88-vdW": 523.0}, {"member": "Ir(cod)Cp", "note": "No temperature can be given in RPBE. The precursor's carbon has no sink in the model's main runs, so any that stays shuts the face, and limits the growth by assumption. A lack of deposition by the precursor alone, or a window's upper end, is therefore no sign that it's stable. In the other limit, if its carbon can also become graphite with no barrier, which may be too easy, the precursor alone first goes on depositing at 300 °C in rev-vdW-DF2.", "rev-vdW-DF2": 573.0, "r²SCAN+rVV10": 573.0}, {"member": "Ir(hfac)(CO)2", "note": "No temperature can be given in rev-vdW-DF2, r²SCAN+rVV10, optB88-vdW and RPBE. The precursor's carbon has no sink in the model's main runs, so any that stays shuts the face, and limits the growth by assumption. A lack of deposition by the precursor alone, or a window's upper end, is therefore no sign that it's stable. In the other limit, if its carbon can also become graphite with no barrier, which may be too easy, the precursor alone still stops up to 650 °C in rev-vdW-DF2. Other residues, or fragments that don't reach bare C, can still shut the face, so that is no sign of stability either."}, {"member": "IrCp(CO)2", "note": "With shared crowding, 573 K. As the precursor lands, a ligand already lets go of much of its hold on the metal, so its binding includes that, and its first barriers aren't those of the whole molecule. Whether a search finds such a form is partly chance, and can make similar precursors' binding differ by over 2 eV. The precursor's carbon has no sink in the model's main runs, so any that stays shuts the face, and limits the growth by assumption. A lack of deposition by the precursor alone, or a window's upper end, is therefore no sign that it's stable. In the other limit, if its carbon can also become graphite with no barrier, which may be too easy, the precursor alone first goes on depositing at 250 °C in rev-vdW-DF2.", "rev-vdW-DF2": 523.0, "r²SCAN+rVV10": 523.0, "optB88-vdW": 623.0}]}, {"quantity": "the width of the film's window of self-limited growth up to 400 °C, in K (25 for each temperature in it)", "methods_and_checks": ["Our own mean-field simulations of thermal ALD on one face of the film, every 25 °C from 50 to 650 °C, with rate constants from plane-wave DFT: rev-vdW-DF2's structures and vibrations, and each functional's single points. The model has only the film's own surface and buries free carbon only where a quantity says so, so it can miss the decomposition that ends a real window. It assumes that by-products never return, so that an uphill cycle can run, that a dose of Si or B limits itself, and that just one layer of a compound film can react in a cycle, and mixes freely. It also assumes that H and a co-reactant's own species don't crowd the precursor's, though in DFT's layers they do. Many windows rest on that, so a note gives rev-vdW-DF2's value with shared crowding where it differs. Each cycle has its own list of steps, whose choice can change a carbon-bearing precursor's growth hundreds of times, and decide whether there is any. A full layer can jam, since a step's products need their whole size in it, which can give a false lack of growth. Growth can be very sensitive to those sizes: making one residue 7% smaller cut one cycle's a hundredfold, and giving fragments that differ only in H their own sizes, in place of one, moved some onsets by over 200 K, in several functionals alike. Growth counts as the film's where it's near its composition, the precursor doesn't go on depositing with its residues, and no one foreign solid stays favoured, with over one atom a nm² of its foreign elements on the face, through all the doses (in unlimited growth, the precursor's) of the last cycle, or of most of the last ones where they swing. One usually is after some dose, so a real film may be impure. Growth doesn't count as self-limited where a longer dose of the precursor, or of a co-reactant with Al or Zn, was found to raise the deposit steeply, to several layers. All four functionals put every checked deposition from a halide, a carbonyl or RuO4 too far uphill, by about half of its enthalpy's mean size, so a lack of growth, or etching, may be false even where they agree. This model missed our pass mark against published processes (70% of each outcome right, and temperatures within 50 K, better than guessing their median and 75% in order). So did an earlier version, whose cases guided its changes. It ran at its own doses, on flat faces, and is fitted to no case, but wasn't built blind to any. Growth counted, self-limited or not, at any temperature that the paper tried, unless one foreign solid stayed favoured. The figures are rev-vdW-DF2's. Its new cases are too few for a pass. Of 6 processes that grew the metal, it grew it in 3, but all of those are just old cases with one more dose. In 6 that grew an oxide or a nitride, it grew no metal, but nothing else either. For 7 precursors, its temperatures of decomposition were a mean 219 K from the published ones (42% of the absolute temperature; +162 K with its sign), or 120 K (23%; +40 K) if their carbon can become graphite, against 85 K for guessing their median. Many of the published ones are only upper bounds, and one is disputed. On the old cases, which are no test of the changes, it grew the metal in 19 of the 24 that did (RPBE in 4, and rev-vdW-DF2 in 2 if every adsorbate crowds every other), and wrongly in 3 of the 11 that didn't. It was off by 78 K (16%; +58 K) in 18 lowest reported temperatures of growth, against 47 K for guessing, and by 267 K (50%; +255 K) in 8 of decomposition, or 126 K (24%; +37 K) with graphite, against 86 K. Temperatures outside 50 to 650 °C count as those ends, and without graphite 9 of the 15 precursors didn't decompose below 650 °C. Most of the processes that grew the metal burn the ligands of Ru, Rh or Ir, and none confirms the model's growth from a chloride, or of a silicide or an aluminide. The model also missed our pass mark on published processes for Co, Cu, Ni, Pt, W and four nitrides, with no silicide or aluminide among them. They were listed beforehand, but the model was then changed after runs on closely related cycles, and a few weren't calculated. In rev-vdW-DF2 it grew the metal in 13 of 15 that did (7 if every adsorbate crowds every other, and 4 in RPBE), though two of those were only a Cu precursor's own decomposition. The count stayed at 13 until more of nitrogen's steps were added, which made it 14, but that came after these results had been seen, so the gain is no test. It grew the metal in just 2 of 12 more that had been set aside as poorer tests. It grew a conducting nitride in 2 of 10 that did, and only from 450 °C. Of 28 that gave an oxide, another nitride or nothing, it wrongly grew the conductor in 11 (4 with that crowding), and nothing in 14. With O₂ or O₃ as the only co-reactant, all 12 processes of Co, Cu, Ni and W really gave oxides, but it gave the metal in 7. It was off by a mean 122 K (23% of the absolute temperature; +89 K with its sign) in 11 lowest reported temperatures of growth, most of all on the nitrides, against 79 K for guessing their median. In 11 temperatures of decomposition, many only bounds and none on Cu or Ni, it was off by 264 K (51%; +264 K), or 135 K (26%; +84 K) with graphite, against 66 K. Those figures count as 650 °C the 2 that didn't grow below that, and the 7 that didn't decompose (1 with graphite)."], "members": [{"member": "Ir(C2H4)2(acac)", "note": "With shared crowding, 0 K. The precursor's own deposition leaves 0 K of rev-vdW-DF2's window if its carbon can also become graphite with no barrier. At 300 °C rev-vdW-DF2 favours solid C after Ir(C2H4)2(acac), by 1.07 eV an atom. The model keeps such atoms on top, for another dose to remove, so a real film may be less pure, or that solid. As the precursor lands, a ligand already lets go of much of its hold on the metal, so its binding includes that, and its first barriers aren't those of the whole molecule. Whether a search finds such a form is partly chance, and can make similar precursors' binding differ by over 2 eV. The precursor's carbon has no sink in the model's main runs, so any that stays shuts the face, and limits the growth by assumption. A lack of deposition by the precursor alone, or a window's upper end, is therefore no sign that it's stable. In the other limit, if its carbon can also become graphite with no barrier, which may be too easy, the precursor alone first goes on depositing at 175 °C in rev-vdW-DF2.", "rev-vdW-DF2": 250.0, "r²SCAN+rVV10": 250.0, "optB88-vdW": 225.0, "RPBE": 250.0}, {"member": "Ir(C2H4)2Cp", "note": "With shared crowding, 0 K. The precursor's own deposition leaves 25 K of rev-vdW-DF2's window if its carbon can also become graphite with no barrier. At 325 °C rev-vdW-DF2 favours solid C after Ir(C2H4)2Cp, by 1.19 eV an atom. The model keeps such atoms on top, for another dose to remove, so a real film may be less pure, or that solid. The precursor's carbon has no sink in the model's main runs, so any that stays shuts the face, and limits the growth by assumption. A lack of deposition by the precursor alone, or a window's upper end, is therefore no sign that it's stable. In the other limit, if its carbon can also become graphite with no barrier, which may be too easy, the precursor alone first goes on depositing at 250 °C in rev-vdW-DF2.", "rev-vdW-DF2": 200.0, "r²SCAN+rVV10": 150.0, "optB88-vdW": 200.0, "RPBE": 0.0}, {"member": "Ir(CH2CHCH2)(CO)3", "note": "With shared crowding, 0 K. The precursor's own deposition leaves 0 K of rev-vdW-DF2's window if its carbon can also become graphite with no barrier. At 250 °C rev-vdW-DF2 favours solid C after Ir(CH2CHCH2)(CO)3, by 1.40 eV an atom. The model keeps such atoms on top, for another dose to remove, so a real film may be less pure, or that solid. As the precursor lands, a ligand already lets go of much of its hold on the metal, so its binding includes that, and its first barriers aren't those of the whole molecule. Whether a search finds such a form is partly chance, and can make similar precursors' binding differ by over 2 eV. The precursor's carbon has no sink in the model's main runs, so any that stays shuts the face, and limits the growth by assumption. A lack of deposition by the precursor alone, or a window's upper end, is therefore no sign that it's stable. In the other limit, if its carbon can also become graphite with no barrier, which may be too easy, the precursor alone first goes on depositing at 175 °C in rev-vdW-DF2. Growth counts as self-limited at 225 °C in optB88-vdW, though it's unlimited at a lower temperature. Only thresholds tell the two apart, so it may still rise in step with the dose. ", "RPBE": 200.0}, {"member": "Ir(CH2CHCH2)3", "note": "With shared crowding, 0 K. The precursor's own deposition leaves 0 K of rev-vdW-DF2's window if its carbon can also become graphite with no barrier. At 300 °C rev-vdW-DF2 favours solid C after Ir(CH2CHCH2)3, by 0.77 eV an atom. The model keeps such atoms on top, for another dose to remove, so a real film may be less pure, or that solid. The precursor's carbon has no sink in the model's main runs, so any that stays shuts the face, and limits the growth by assumption. A lack of deposition by the precursor alone, or a window's upper end, is therefore no sign that it's stable. In the other limit, if its carbon can also become graphite with no barrier, which may be too easy, the precursor alone first goes on depositing at 150 °C in rev-vdW-DF2.", "rev-vdW-DF2": 225.0, "r²SCAN+rVV10": 225.0, "optB88-vdW": 225.0, "RPBE": 0.0}, {"member": "Ir(CH2CHCHCH2)Cp", "note": "With shared crowding, 0 K. The precursor's own deposition leaves 25 K of rev-vdW-DF2's window if its carbon can also become graphite with no barrier. At 325 °C rev-vdW-DF2 favours solid C after Ir(CH2CHCHCH2)Cp, by 0.95 eV an atom. The model keeps such atoms on top, for another dose to remove, so a real film may be less pure, or that solid. The precursor's carbon has no sink in the model's main runs, so any that stays shuts the face, and limits the growth by assumption. A lack of deposition by the precursor alone, or a window's upper end, is therefore no sign that it's stable. In the other limit, if its carbon can also become graphite with no barrier, which may be too easy, the precursor alone first goes on depositing at 225 °C in rev-vdW-DF2.", "rev-vdW-DF2": 200.0, "r²SCAN+rVV10": 150.0, "optB88-vdW": 200.0, "RPBE": 0.0}, {"member": "Ir(EtCp)(chd)", "note": "With shared crowding, 0 K. The precursor's own deposition leaves 50 K of rev-vdW-DF2's window if its carbon can also become graphite with no barrier. At 325 °C rev-vdW-DF2 favours solid C after Ir(EtCp)(chd), by 0.63 eV an atom. The model keeps such atoms on top, for another dose to remove, so a real film may be less pure, or that solid. The precursor's carbon has no sink in the model's main runs, so any that stays shuts the face, and limits the growth by assumption. A lack of deposition by the precursor alone, or a window's upper end, is therefore no sign that it's stable. In the other limit, if its carbon can also become graphite with no barrier, which may be too easy, the precursor alone first goes on depositing at 300 °C in rev-vdW-DF2. At 300 °C in r²SCAN+rVV10 the cycles don't settle, but swing, and their mean is given. Such swings need the model's uniform layer, and may not be real.", "rev-vdW-DF2": 175.0, "optB88-vdW": 175.0, "RPBE": 0.0}, {"member": "Ir(EtCp)(cod)", "note": "With shared crowding, 0 K. The precursor's own deposition leaves 50 K of rev-vdW-DF2's window if its carbon can also become graphite with no barrier. At 350 °C rev-vdW-DF2 favours solid C after Ir(EtCp)(cod), by 0.74 eV an atom. The model keeps such atoms on top, for another dose to remove, so a real film may be less pure, or that solid. The precursor's carbon has no sink in the model's main runs, so any that stays shuts the face, and limits the growth by assumption. A lack of deposition by the precursor alone, or a window's upper end, is therefore no sign that it's stable. In the other limit, if its carbon can also become graphite with no barrier, which may be too easy, the precursor alone first goes on depositing at 325 °C in rev-vdW-DF2. At 275 °C in rev-vdW-DF2; 300 °C in r²SCAN+rVV10; 275 °C in optB88-vdW the cycles don't settle, but swing, and their mean is given. Such swings need the model's uniform layer, and may not be real.", "rev-vdW-DF2": 150.0, "r²SCAN+rVV10": 125.0, "optB88-vdW": 150.0, "RPBE": 0.0}, {"member": "Ir(MeCp)(chd)", "note": "With shared crowding, 25 K. The precursor's own deposition leaves 75 K of rev-vdW-DF2's window if its carbon can also become graphite with no barrier. At 325 °C rev-vdW-DF2 favours solid C after Ir(MeCp)(chd), by 0.74 eV an atom. The model keeps such atoms on top, for another dose to remove, so a real film may be less pure, or that solid. As the precursor lands, a ligand already lets go of much of its hold on the metal, so its binding includes that, and its first barriers aren't those of the whole molecule. Whether a search finds such a form is partly chance, and can make similar precursors' binding differ by over 2 eV. The precursor's carbon has no sink in the model's main runs, so any that stays shuts the face, and limits the growth by assumption. A lack of deposition by the precursor alone, or a window's upper end, is therefore no sign that it's stable. In the other limit, if its carbon can also become graphite with no barrier, which may be too easy, the precursor alone first goes on depositing at 325 °C in rev-vdW-DF2.", "rev-vdW-DF2": 175.0, "r²SCAN+rVV10": 150.0, "optB88-vdW": 175.0, "RPBE": 200.0}, {"member": "Ir(MeCp)(cod)", "note": "With shared crowding, 0 K. The precursor's own deposition leaves 50 K of rev-vdW-DF2's window if its carbon can also become graphite with no barrier. At 350 °C rev-vdW-DF2 favours solid C after Ir(MeCp)(cod), by 0.87 eV an atom. The model keeps such atoms on top, for another dose to remove, so a real film may be less pure, or that solid. The precursor's carbon has no sink in the model's main runs, so any that stays shuts the face, and limits the growth by assumption. A lack of deposition by the precursor alone, or a window's upper end, is therefore no sign that it's stable. In the other limit, if its carbon can also become graphite with no barrier, which may be too easy, the precursor alone first goes on depositing at 325 °C in rev-vdW-DF2. At 275 °C in rev-vdW-DF2 the cycles don't settle, but swing, and their mean is given. Such swings need the model's uniform layer, and may not be real.", "rev-vdW-DF2": 150.0, "r²SCAN+rVV10": 125.0, "optB88-vdW": 150.0, "RPBE": 0.0}, {"member": "Ir(acac)(CO)2", "note": "With shared crowding, 0 K. The precursor's own deposition leaves 25 K of rev-vdW-DF2's window if its carbon can also become graphite with no barrier. At 275 °C rev-vdW-DF2 favours solid C after Ir(acac)(CO)2, by 1.15 eV an atom. The model keeps such atoms on top, for another dose to remove, so a real film may be less pure, or that solid. The precursor's carbon has no sink in the model's main runs, so any that stays shuts the face, and limits the growth by assumption. A lack of deposition by the precursor alone, or a window's upper end, is therefore no sign that it's stable. In the other limit, if its carbon can also become graphite with no barrier, which may be too easy, the precursor alone first goes on depositing at 175 °C in rev-vdW-DF2.", "rev-vdW-DF2": 275.0, "r²SCAN+rVV10": 325.0, "optB88-vdW": 250.0, "RPBE": 225.0}, {"member": "Ir(acac)3", "note": "With shared crowding, 50 K. At 275 °C rev-vdW-DF2 favours solid C after Ir(acac)3, by 0.30 eV an atom. The model keeps such atoms on top, for another dose to remove, so a real film may be less pure, or that solid. The precursor's carbon has no sink in the model's main runs, so any that stays shuts the face, and limits the growth by assumption. A lack of deposition by the precursor alone, or a window's upper end, is therefore no sign that it's stable. In the other limit, if its carbon can also become graphite with no barrier, which may be too easy, the precursor alone first goes on depositing at 250 °C in rev-vdW-DF2. Near or below the simulated amounts of C*, DFT's layers rebuild the face or react, so their saturation is unsure, and a real face may go on reacting.", "rev-vdW-DF2": 275.0, "r²SCAN+rVV10": 275.0, "optB88-vdW": 275.0, "RPBE": 0.0}, {"member": "Ir(cod)Cp", "note": "With shared crowding, 0 K. The precursor's own deposition leaves 50 K of rev-vdW-DF2's window if its carbon can also become graphite with no barrier. At 325 °C rev-vdW-DF2 favours solid C after Ir(cod)Cp, by 1.34 eV an atom. The model keeps such atoms on top, for another dose to remove, so a real film may be less pure, or that solid. The precursor's carbon has no sink in the model's main runs, so any that stays shuts the face, and limits the growth by assumption. A lack of deposition by the precursor alone, or a window's upper end, is therefore no sign that it's stable. In the other limit, if its carbon can also become graphite with no barrier, which may be too easy, the precursor alone first goes on depositing at 300 °C in rev-vdW-DF2. At 250 °C in rev-vdW-DF2; 275 °C in r²SCAN+rVV10 the cycles don't settle, but swing, and their mean is given. Such swings need the model's uniform layer, and may not be real.", "rev-vdW-DF2": 175.0, "r²SCAN+rVV10": 150.0, "optB88-vdW": 175.0, "RPBE": 0.0}, {"member": "Ir(hfac)(CO)2", "note": "With shared crowding, 75 K. At 300 °C rev-vdW-DF2 favours solid C after Ir(hfac)(CO)2, by 0.29 eV an atom. The model keeps such atoms on top, for another dose to remove, so a real film may be less pure, or that solid. The precursor's carbon has no sink in the model's main runs, so any that stays shuts the face, and limits the growth by assumption. A lack of deposition by the precursor alone, or a window's upper end, is therefore no sign that it's stable. In the other limit, if its carbon can also become graphite with no barrier, which may be too easy, the precursor alone still stops up to 650 °C in rev-vdW-DF2. Other residues, or fragments that don't reach bare C, can still shut the face, so that is no sign of stability either.", "rev-vdW-DF2": 250.0, "r²SCAN+rVV10": 225.0, "optB88-vdW": 275.0, "RPBE": 225.0}, {"member": "IrCp(CO)2", "note": "With shared crowding, 0 K. The precursor's own deposition leaves 0 K of rev-vdW-DF2's window if its carbon can also become graphite with no barrier. At 325 °C rev-vdW-DF2 favours solid C after IrCp(CO)2, by 1.31 eV an atom. The model keeps such atoms on top, for another dose to remove, so a real film may be less pure, or that solid. As the precursor lands, a ligand already lets go of much of its hold on the metal, so its binding includes that, and its first barriers aren't those of the whole molecule. Whether a search finds such a form is partly chance, and can make similar precursors' binding differ by over 2 eV. The precursor's carbon has no sink in the model's main runs, so any that stays shuts the face, and limits the growth by assumption. A lack of deposition by the precursor alone, or a window's upper end, is therefore no sign that it's stable. In the other limit, if its carbon can also become graphite with no barrier, which may be too easy, the precursor alone first goes on depositing at 250 °C in rev-vdW-DF2. At 275 °C in optB88-vdW, where no growth is given, Ir starts to deposit within 200 more cycles, though perhaps not as the pure film. A functional was run so long at one temperature at most, so growth may start late at others too. At 225 to 250 °C in rev-vdW-DF2; 300 to 325 °C in optB88-vdW the cycles don't settle, but swing, and their mean is given. Such swings need the model's uniform layer, and may not be real.", "rev-vdW-DF2": 175.0, "r²SCAN+rVV10": 150.0}, {"member": "IrF6", "rev-vdW-DF2": 0.0, "r²SCAN+rVV10": 0.0, "optB88-vdW": 0.0, "RPBE": 0.0}]}]}